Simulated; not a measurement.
{"series": "Thermal ALD from Rh(CH2CHCH2)3 and CH3OH", "what_changes": "the film or its face", "about": "These values are gathered from the members' own records, and the series may have further members that aren't given here. A pair of members is compared in the methods that have both. The methods disagree on it if two put it in opposite orders, each by more than any stated margin, and it's otherwise too close to tell if one is within that margin. Signs are counted likewise. A percentage is null where the mean size is within the margin. Agreement between methods doesn't show that they're right.", "quantities": [{"quantity": "the lowest temperature at which one dose of the precursor by itself leaves a C atom a nm² in broken ligands, in K", "methods_and_checks": ["Our own mean-field simulations of thermal ALD on one face of the film, every 25 °C from 50 to 650 °C, with rate constants from plane-wave DFT: rev-vdW-DF2's structures and vibrations, and each functional's single points. Doses are 10 Pa of the precursor for 2 s and 100 Pa of each co-reactant for 10 s. optB88-vdW is close kin to rev-vdW-DF2, and RPBE has no dispersion, which can give a molecule a false barrier to landing. The model has only the film's own surface and buries free carbon only where a quantity says so, so it can miss the decomposition that ends a real window. It assumes that by-products never return, so that an uphill cycle can run, that a dose of Si or B limits itself, and that just one layer of a compound film can react in a cycle, and mixes freely. It also assumes that H and a co-reactant's own species don't crowd the precursor's, though in DFT's layers they do. Many windows rest on that, so a note gives rev-vdW-DF2's value with shared crowding where it differs. Each cycle has its own list of steps, whose choice can change a carbon-bearing precursor's growth hundreds of times, and decide whether there is any. A full layer can jam, since a step's products need their whole size in it, which can give a false lack of growth. Growth can be very sensitive to those sizes: making one residue 7% smaller cut one cycle's a hundredfold, and giving fragments that differ only in H their own sizes, in place of one, moved some onsets by over 200 K, in several functionals alike. Growth counts as the film's where it's near its composition, the precursor doesn't go on depositing with its residues, and no one foreign solid stays favoured, with over one atom a nm² of its foreign elements on the face, through all the doses (in unlimited growth, the precursor's) of the last cycle, or of most of the last ones where they swing. One usually is after some dose, so a real film may be impure. Growth doesn't count as self-limited where a longer dose of the precursor, or of a co-reactant with Al or Zn, was found to raise the deposit steeply, to several layers. All four functionals put every checked deposition from a halide, a carbonyl or RuO4 too far uphill, by about half of its enthalpy's mean size, so a lack of growth, or etching, may be false even where they agree. This model missed our pass mark against published processes (70% of each outcome right, and temperatures within 50 K, better than guessing their median and 75% in order). So did an earlier version, whose cases guided its changes. It ran at its own doses, on flat faces, and is fitted to no case, but wasn't built blind to any. Growth counted, self-limited or not, at any temperature that the paper tried, unless one foreign solid stayed favoured. The figures are rev-vdW-DF2's. Its new cases are too few for a pass. Of 6 processes that grew the metal, it grew it in 3, but all of those are just old cases with one more dose. In 6 that grew an oxide or a nitride, it grew no metal, but nothing else either. For 7 precursors, its temperatures of decomposition were a mean 219 K from the published ones (42% of the absolute temperature; +162 K with its sign), or 120 K (23%; +40 K) if their carbon can become graphite, against 85 K for guessing their median. Many of the published ones are only upper bounds, and one is disputed. On the old cases, which are no test of the changes, it grew the metal in 19 of the 24 that did (RPBE in 4, and rev-vdW-DF2 in 2 if every adsorbate crowds every other), and wrongly in 3 of the 11 that didn't. It was off by 78 K (16%; +58 K) in 18 lowest reported temperatures of growth, against 47 K for guessing, and by 267 K (50%; +255 K) in 8 of decomposition, or 126 K (24%; +37 K) with graphite, against 86 K. Temperatures outside 50 to 650 °C count as those ends, and without graphite 9 of the 15 precursors didn't decompose below 650 °C. Most of the processes that grew the metal burn the ligands of Ru, Rh or Ir, and none confirms the model's growth from a chloride, or of a silicide or an aluminide. The model also missed our pass mark on published processes for Co, Cu, Ni, Pt, W and four nitrides, with no silicide or aluminide among them. They were listed beforehand, but the model was then changed after runs on closely related cycles, and a few weren't calculated. In rev-vdW-DF2 it grew the metal in 13 of 15 that did (7 if every adsorbate crowds every other, and 4 in RPBE), though two of those were only a Cu precursor's own decomposition. The count stayed at 13 until more of nitrogen's steps were added, which made it 14, but that came after these results had been seen, so the gain is no test. It grew the metal in just 2 of 12 more that had been set aside as poorer tests. It grew a conducting nitride in 2 of 10 that did, and only from 450 °C. Of 28 that gave an oxide, another nitride or nothing, it wrongly grew the conductor in 11 (4 with that crowding), and nothing in 14. With O₂ or O₃ as the only co-reactant, all 12 processes of Co, Cu, Ni and W really gave oxides, but it gave the metal in 7. It was off by a mean 122 K (23% of the absolute temperature; +89 K with its sign) in 11 lowest reported temperatures of growth, most of all on the nitrides, against 79 K for guessing their median. In 11 temperatures of decomposition, many only bounds and none on Cu or Ni, it was off by 264 K (51%; +264 K), or 135 K (26%; +84 K) with graphite, against 66 K. Those figures count as 650 °C the 2 that didn't grow below that, and the 7 that didn't decompose (1 with graphite)."], "members": [{"member": "Rh(100)", "note": "Perhaps lower in rev-vdW-DF2, r²SCAN+rVV10, optB88-vdW and RPBE. As the precursor lands, a ligand already lets go of much of its hold on the metal, so its binding includes that, and its first barriers aren't those of the whole molecule. Whether a search finds such a form is partly chance, and can make similar precursors' binding differ by over 2 eV. The precursor's carbon has no sink in the model's main runs, so any that stays shuts the face, and limits the growth by assumption. A lack of deposition by the precursor alone, or a window's upper end, is therefore no sign that it's stable. In the other limit, if its carbon can also become graphite with no barrier, which may be too easy, the precursor alone first goes on depositing at 200 °C in rev-vdW-DF2. Only bare C atoms and chains become graphite, so any other fragments can jam the face, and delay that by over 100 K. Near or below the simulated amounts of C*, DFT's layers rebuild the face or react, so their saturation is unsure, and a real face may go on reacting.", "rev-vdW-DF2": 323.0, "r²SCAN+rVV10": 323.0, "optB88-vdW": 323.0, "RPBE": 323.0}, {"member": "Rh(111)", "note": "Perhaps lower in rev-vdW-DF2, r²SCAN+rVV10, optB88-vdW and RPBE. As the precursor lands, a ligand already lets go of much of its hold on the metal, so its binding includes that, and its first barriers aren't those of the whole molecule. Whether a search finds such a form is partly chance, and can make similar precursors' binding differ by over 2 eV. The precursor's carbon has no sink in the model's main runs, so any that stays shuts the face, and limits the growth by assumption. A lack of deposition by the precursor alone, or a window's upper end, is therefore no sign that it's stable. In the other limit, if its carbon can also become graphite with no barrier, which may be too easy, the precursor alone first goes on depositing at 175 °C in rev-vdW-DF2. Only bare C atoms and chains become graphite, so any other fragments can jam the face, and delay that by over 100 K.", "rev-vdW-DF2": 323.0, "r²SCAN+rVV10": 323.0, "optB88-vdW": 323.0, "RPBE": 323.0}, {"member": "Rh(211)", "note": "Perhaps lower in rev-vdW-DF2, r²SCAN+rVV10, optB88-vdW and RPBE. In the model all sites are alike, and each fragment and top has the best place that was found, so on this face every site can act as the step's edge, and the terraces have no paths of their own. As the precursor lands, a ligand already lets go of much of its hold on the metal, so its binding includes that, and its first barriers aren't those of the whole molecule. Whether a search finds such a form is partly chance, and can make similar precursors' binding differ by over 2 eV. The precursor's carbon has no sink in the model's main runs, so any that stays shuts the face, and limits the growth by assumption. A lack of deposition by the precursor alone, or a window's upper end, is therefore no sign that it's stable. In the other limit, if its carbon can also become graphite with no barrier, which may be too easy, the precursor alone first goes on depositing at 225 °C in rev-vdW-DF2. Only bare C atoms and chains become graphite, so any other fragments can jam the face, and delay that by over 100 K.", "rev-vdW-DF2": 323.0, "r²SCAN+rVV10": 323.0, "optB88-vdW": 323.0, "RPBE": 323.0}], "agreement": {"margin": 25.0, "all methods but RPBE": {"on_each_member's_sign": {"agree": 3, "disagree": 0}, "on_each_pair's_order": {"agree": 0, "disagree": 0, "too_close_to_tell": 3}}, "all methods": {"on_each_member's_sign": {"agree": 3, "disagree": 0}, "on_each_pair's_order": {"agree": 0, "disagree": 0, "too_close_to_tell": 3}}, "r²SCAN+rVV10 against rev-vdW-DF2": {"on_each_member's_sign": {"agree": 3, "disagree": 0}, "on_each_pair's_order": {"agree": 0, "disagree": 0, "too_close_to_tell": 3}, "mean_difference": 0.0, "mean_absolute_difference_as_percent_of_the_mean_size": 0.0, "mean_absolute_difference_in_changes_between_members_as_percent_of_their_mean_size": null}, "optB88-vdW against rev-vdW-DF2": {"on_each_member's_sign": {"agree": 3, "disagree": 0}, "on_each_pair's_order": {"agree": 0, "disagree": 0, "too_close_to_tell": 3}, "mean_difference": 0.0, "mean_absolute_difference_as_percent_of_the_mean_size": 0.0, "mean_absolute_difference_in_changes_between_members_as_percent_of_their_mean_size": null}, "RPBE against rev-vdW-DF2": {"on_each_member's_sign": {"agree": 3, "disagree": 0}, "on_each_pair's_order": {"agree": 0, "disagree": 0, "too_close_to_tell": 3}, "mean_difference": 0.0, "mean_absolute_difference_as_percent_of_the_mean_size": 0.0, "mean_absolute_difference_in_changes_between_members_as_percent_of_their_mean_size": null}}}, {"quantity": "the lowest temperature at which the precursor by itself goes on depositing if its carbon can also become graphite with no barrier, in K", "methods_and_checks": ["Our own mean-field simulations of thermal ALD on one face of the film, every 25 °C from 50 to 650 °C, with rate constants from plane-wave DFT: rev-vdW-DF2's structures and vibrations, and each functional's single points. Doses are 10 Pa of the precursor for 2 s and 100 Pa of each co-reactant for 10 s. optB88-vdW is close kin to rev-vdW-DF2, and RPBE has no dispersion, which can give a molecule a false barrier to landing. The model has only the film's own surface and buries free carbon only where a quantity says so, so it can miss the decomposition that ends a real window. It assumes that by-products never return, so that an uphill cycle can run, that a dose of Si or B limits itself, and that just one layer of a compound film can react in a cycle, and mixes freely. It also assumes that H and a co-reactant's own species don't crowd the precursor's, though in DFT's layers they do. Many windows rest on that, so a note gives rev-vdW-DF2's value with shared crowding where it differs. Each cycle has its own list of steps, whose choice can change a carbon-bearing precursor's growth hundreds of times, and decide whether there is any. A full layer can jam, since a step's products need their whole size in it, which can give a false lack of growth. Growth can be very sensitive to those sizes: making one residue 7% smaller cut one cycle's a hundredfold, and giving fragments that differ only in H their own sizes, in place of one, moved some onsets by over 200 K, in several functionals alike. Growth counts as the film's where it's near its composition, the precursor doesn't go on depositing with its residues, and no one foreign solid stays favoured, with over one atom a nm² of its foreign elements on the face, through all the doses (in unlimited growth, the precursor's) of the last cycle, or of most of the last ones where they swing. One usually is after some dose, so a real film may be impure. Growth doesn't count as self-limited where a longer dose of the precursor, or of a co-reactant with Al or Zn, was found to raise the deposit steeply, to several layers. All four functionals put every checked deposition from a halide, a carbonyl or RuO4 too far uphill, by about half of its enthalpy's mean size, so a lack of growth, or etching, may be false even where they agree. This model missed our pass mark against published processes (70% of each outcome right, and temperatures within 50 K, better than guessing their median and 75% in order). So did an earlier version, whose cases guided its changes. It ran at its own doses, on flat faces, and is fitted to no case, but wasn't built blind to any. Growth counted, self-limited or not, at any temperature that the paper tried, unless one foreign solid stayed favoured. The figures are rev-vdW-DF2's. Its new cases are too few for a pass. Of 6 processes that grew the metal, it grew it in 3, but all of those are just old cases with one more dose. In 6 that grew an oxide or a nitride, it grew no metal, but nothing else either. For 7 precursors, its temperatures of decomposition were a mean 219 K from the published ones (42% of the absolute temperature; +162 K with its sign), or 120 K (23%; +40 K) if their carbon can become graphite, against 85 K for guessing their median. Many of the published ones are only upper bounds, and one is disputed. On the old cases, which are no test of the changes, it grew the metal in 19 of the 24 that did (RPBE in 4, and rev-vdW-DF2 in 2 if every adsorbate crowds every other), and wrongly in 3 of the 11 that didn't. It was off by 78 K (16%; +58 K) in 18 lowest reported temperatures of growth, against 47 K for guessing, and by 267 K (50%; +255 K) in 8 of decomposition, or 126 K (24%; +37 K) with graphite, against 86 K. Temperatures outside 50 to 650 °C count as those ends, and without graphite 9 of the 15 precursors didn't decompose below 650 °C. Most of the processes that grew the metal burn the ligands of Ru, Rh or Ir, and none confirms the model's growth from a chloride, or of a silicide or an aluminide. The model also missed our pass mark on published processes for Co, Cu, Ni, Pt, W and four nitrides, with no silicide or aluminide among them. They were listed beforehand, but the model was then changed after runs on closely related cycles, and a few weren't calculated. In rev-vdW-DF2 it grew the metal in 13 of 15 that did (7 if every adsorbate crowds every other, and 4 in RPBE), though two of those were only a Cu precursor's own decomposition. The count stayed at 13 until more of nitrogen's steps were added, which made it 14, but that came after these results had been seen, so the gain is no test. It grew the metal in just 2 of 12 more that had been set aside as poorer tests. It grew a conducting nitride in 2 of 10 that did, and only from 450 °C. Of 28 that gave an oxide, another nitride or nothing, it wrongly grew the conductor in 11 (4 with that crowding), and nothing in 14. With O₂ or O₃ as the only co-reactant, all 12 processes of Co, Cu, Ni and W really gave oxides, but it gave the metal in 7. It was off by a mean 122 K (23% of the absolute temperature; +89 K with its sign) in 11 lowest reported temperatures of growth, most of all on the nitrides, against 79 K for guessing their median. In 11 temperatures of decomposition, many only bounds and none on Cu or Ni, it was off by 264 K (51%; +264 K), or 135 K (26%; +84 K) with graphite, against 66 K. Those figures count as 650 °C the 2 that didn't grow below that, and the 7 that didn't decompose (1 with graphite)."], "members": [{"member": "Rh(100)", "note": "With shared crowding, 498 K. As the precursor lands, a ligand already lets go of much of its hold on the metal, so its binding includes that, and its first barriers aren't those of the whole molecule. Whether a search finds such a form is partly chance, and can make similar precursors' binding differ by over 2 eV. The precursor's carbon has no sink in the model's main runs, so any that stays shuts the face, and limits the growth by assumption. A lack of deposition by the precursor alone, or a window's upper end, is therefore no sign that it's stable. In the other limit, if its carbon can also become graphite with no barrier, which may be too easy, the precursor alone first goes on depositing at 200 °C in rev-vdW-DF2. Only bare C atoms and chains become graphite, so any other fragments can jam the face, and delay that by over 100 K. Near or below the simulated amounts of C*, DFT's layers rebuild the face or react, so their saturation is unsure, and a real face may go on reacting.", "rev-vdW-DF2": 473.0, "r²SCAN+rVV10": 473.0, "optB88-vdW": 473.0, "RPBE": 473.0}, {"member": "Rh(111)", "note": "As the precursor lands, a ligand already lets go of much of its hold on the metal, so its binding includes that, and its first barriers aren't those of the whole molecule. Whether a search finds such a form is partly chance, and can make similar precursors' binding differ by over 2 eV. The precursor's carbon has no sink in the model's main runs, so any that stays shuts the face, and limits the growth by assumption. A lack of deposition by the precursor alone, or a window's upper end, is therefore no sign that it's stable. In the other limit, if its carbon can also become graphite with no barrier, which may be too easy, the precursor alone first goes on depositing at 175 °C in rev-vdW-DF2. Only bare C atoms and chains become graphite, so any other fragments can jam the face, and delay that by over 100 K.", "rev-vdW-DF2": 448.0, "r²SCAN+rVV10": 473.0, "optB88-vdW": 448.0, "RPBE": 423.0}, {"member": "Rh(211)", "note": "In the model all sites are alike, and each fragment and top has the best place that was found, so on this face every site can act as the step's edge, and the terraces have no paths of their own. As the precursor lands, a ligand already lets go of much of its hold on the metal, so its binding includes that, and its first barriers aren't those of the whole molecule. Whether a search finds such a form is partly chance, and can make similar precursors' binding differ by over 2 eV. The precursor's carbon has no sink in the model's main runs, so any that stays shuts the face, and limits the growth by assumption. A lack of deposition by the precursor alone, or a window's upper end, is therefore no sign that it's stable. In the other limit, if its carbon can also become graphite with no barrier, which may be too easy, the precursor alone first goes on depositing at 225 °C in rev-vdW-DF2. Only bare C atoms and chains become graphite, so any other fragments can jam the face, and delay that by over 100 K.", "rev-vdW-DF2": 498.0, "r²SCAN+rVV10": 498.0, "optB88-vdW": 523.0, "RPBE": 473.0}], "agreement": {"margin": 25.0, "all methods but RPBE": {"on_each_member's_sign": {"agree": 3, "disagree": 0}, "on_each_pair's_order": {"agree": 0, "disagree": 0, "too_close_to_tell": 3}}, "all methods": {"on_each_member's_sign": {"agree": 3, "disagree": 0}, "on_each_pair's_order": {"agree": 0, "disagree": 0, "too_close_to_tell": 3}}, "r²SCAN+rVV10 against rev-vdW-DF2": {"on_each_member's_sign": {"agree": 3, "disagree": 0}, "on_each_pair's_order": {"agree": 0, "disagree": 0, "too_close_to_tell": 3}, "mean_difference": 8.33, "mean_absolute_difference_as_percent_of_the_mean_size": 1.8, "mean_absolute_difference_in_changes_between_members_as_percent_of_their_mean_size": 50.0}, "optB88-vdW against rev-vdW-DF2": {"on_each_member's_sign": {"agree": 3, "disagree": 0}, "on_each_pair's_order": {"agree": 1, "disagree": 0, "too_close_to_tell": 2}, "mean_difference": 8.33, "mean_absolute_difference_as_percent_of_the_mean_size": 1.8, "mean_absolute_difference_in_changes_between_members_as_percent_of_their_mean_size": 50.0}, "RPBE against rev-vdW-DF2": {"on_each_member's_sign": {"agree": 3, "disagree": 0}, "on_each_pair's_order": {"agree": 1, "disagree": 0, "too_close_to_tell": 2}, "mean_difference": -16.7, "mean_absolute_difference_as_percent_of_the_mean_size": 3.5, "mean_absolute_difference_in_changes_between_members_as_percent_of_their_mean_size": 50.0}}}, {"quantity": "the width of the film's window of self-limited growth up to 400 °C, in K (25 for each temperature in it)", "methods_and_checks": ["Our own mean-field simulations of thermal ALD on one face of the film, every 25 °C from 50 to 650 °C, with rate constants from plane-wave DFT: rev-vdW-DF2's structures and vibrations, and each functional's single points. Doses are 10 Pa of the precursor for 2 s and 100 Pa of each co-reactant for 10 s. optB88-vdW is close kin to rev-vdW-DF2, and RPBE has no dispersion, which can give a molecule a false barrier to landing. The model has only the film's own surface and buries free carbon only where a quantity says so, so it can miss the decomposition that ends a real window. It assumes that by-products never return, so that an uphill cycle can run, that a dose of Si or B limits itself, and that just one layer of a compound film can react in a cycle, and mixes freely. It also assumes that H and a co-reactant's own species don't crowd the precursor's, though in DFT's layers they do. Many windows rest on that, so a note gives rev-vdW-DF2's value with shared crowding where it differs. Each cycle has its own list of steps, whose choice can change a carbon-bearing precursor's growth hundreds of times, and decide whether there is any. A full layer can jam, since a step's products need their whole size in it, which can give a false lack of growth. Growth can be very sensitive to those sizes: making one residue 7% smaller cut one cycle's a hundredfold, and giving fragments that differ only in H their own sizes, in place of one, moved some onsets by over 200 K, in several functionals alike. Growth counts as the film's where it's near its composition, the precursor doesn't go on depositing with its residues, and no one foreign solid stays favoured, with over one atom a nm² of its foreign elements on the face, through all the doses (in unlimited growth, the precursor's) of the last cycle, or of most of the last ones where they swing. One usually is after some dose, so a real film may be impure. Growth doesn't count as self-limited where a longer dose of the precursor, or of a co-reactant with Al or Zn, was found to raise the deposit steeply, to several layers. All four functionals put every checked deposition from a halide, a carbonyl or RuO4 too far uphill, by about half of its enthalpy's mean size, so a lack of growth, or etching, may be false even where they agree. This model missed our pass mark against published processes (70% of each outcome right, and temperatures within 50 K, better than guessing their median and 75% in order). So did an earlier version, whose cases guided its changes. It ran at its own doses, on flat faces, and is fitted to no case, but wasn't built blind to any. Growth counted, self-limited or not, at any temperature that the paper tried, unless one foreign solid stayed favoured. The figures are rev-vdW-DF2's. Its new cases are too few for a pass. Of 6 processes that grew the metal, it grew it in 3, but all of those are just old cases with one more dose. In 6 that grew an oxide or a nitride, it grew no metal, but nothing else either. For 7 precursors, its temperatures of decomposition were a mean 219 K from the published ones (42% of the absolute temperature; +162 K with its sign), or 120 K (23%; +40 K) if their carbon can become graphite, against 85 K for guessing their median. Many of the published ones are only upper bounds, and one is disputed. On the old cases, which are no test of the changes, it grew the metal in 19 of the 24 that did (RPBE in 4, and rev-vdW-DF2 in 2 if every adsorbate crowds every other), and wrongly in 3 of the 11 that didn't. It was off by 78 K (16%; +58 K) in 18 lowest reported temperatures of growth, against 47 K for guessing, and by 267 K (50%; +255 K) in 8 of decomposition, or 126 K (24%; +37 K) with graphite, against 86 K. Temperatures outside 50 to 650 °C count as those ends, and without graphite 9 of the 15 precursors didn't decompose below 650 °C. Most of the processes that grew the metal burn the ligands of Ru, Rh or Ir, and none confirms the model's growth from a chloride, or of a silicide or an aluminide. The model also missed our pass mark on published processes for Co, Cu, Ni, Pt, W and four nitrides, with no silicide or aluminide among them. They were listed beforehand, but the model was then changed after runs on closely related cycles, and a few weren't calculated. In rev-vdW-DF2 it grew the metal in 13 of 15 that did (7 if every adsorbate crowds every other, and 4 in RPBE), though two of those were only a Cu precursor's own decomposition. The count stayed at 13 until more of nitrogen's steps were added, which made it 14, but that came after these results had been seen, so the gain is no test. It grew the metal in just 2 of 12 more that had been set aside as poorer tests. It grew a conducting nitride in 2 of 10 that did, and only from 450 °C. Of 28 that gave an oxide, another nitride or nothing, it wrongly grew the conductor in 11 (4 with that crowding), and nothing in 14. With O₂ or O₃ as the only co-reactant, all 12 processes of Co, Cu, Ni and W really gave oxides, but it gave the metal in 7. It was off by a mean 122 K (23% of the absolute temperature; +89 K with its sign) in 11 lowest reported temperatures of growth, most of all on the nitrides, against 79 K for guessing their median. In 11 temperatures of decomposition, many only bounds and none on Cu or Ni, it was off by 264 K (51%; +264 K), or 135 K (26%; +84 K) with graphite, against 66 K. Those figures count as 650 °C the 2 that didn't grow below that, and the 7 that didn't decompose (1 with graphite)."], "members": [{"member": "Rh(100)", "note": "As the precursor lands, a ligand already lets go of much of its hold on the metal, so its binding includes that, and its first barriers aren't those of the whole molecule. Whether a search finds such a form is partly chance, and can make similar precursors' binding differ by over 2 eV. The precursor's carbon has no sink in the model's main runs, so any that stays shuts the face, and limits the growth by assumption. A lack of deposition by the precursor alone, or a window's upper end, is therefore no sign that it's stable. In the other limit, if its carbon can also become graphite with no barrier, which may be too easy, the precursor alone first goes on depositing at 200 °C in rev-vdW-DF2. Only bare C atoms and chains become graphite, so any other fragments can jam the face, and delay that by over 100 K. Near or below the simulated amounts of C*, DFT's layers rebuild the face or react, so their saturation is unsure, and a real face may go on reacting.", "rev-vdW-DF2": 0.0, "r²SCAN+rVV10": 0.0, "optB88-vdW": 0.0, "RPBE": 0.0}, {"member": "Rh(111)", "note": "As the precursor lands, a ligand already lets go of much of its hold on the metal, so its binding includes that, and its first barriers aren't those of the whole molecule. Whether a search finds such a form is partly chance, and can make similar precursors' binding differ by over 2 eV. The precursor's carbon has no sink in the model's main runs, so any that stays shuts the face, and limits the growth by assumption. A lack of deposition by the precursor alone, or a window's upper end, is therefore no sign that it's stable. In the other limit, if its carbon can also become graphite with no barrier, which may be too easy, the precursor alone first goes on depositing at 175 °C in rev-vdW-DF2. Only bare C atoms and chains become graphite, so any other fragments can jam the face, and delay that by over 100 K.", "rev-vdW-DF2": 0.0, "r²SCAN+rVV10": 0.0, "optB88-vdW": 0.0, "RPBE": 0.0}, {"member": "Rh(211)", "note": "In the model all sites are alike, and each fragment and top has the best place that was found, so on this face every site can act as the step's edge, and the terraces have no paths of their own. As the precursor lands, a ligand already lets go of much of its hold on the metal, so its binding includes that, and its first barriers aren't those of the whole molecule. Whether a search finds such a form is partly chance, and can make similar precursors' binding differ by over 2 eV. The precursor's carbon has no sink in the model's main runs, so any that stays shuts the face, and limits the growth by assumption. A lack of deposition by the precursor alone, or a window's upper end, is therefore no sign that it's stable. In the other limit, if its carbon can also become graphite with no barrier, which may be too easy, the precursor alone first goes on depositing at 225 °C in rev-vdW-DF2. Only bare C atoms and chains become graphite, so any other fragments can jam the face, and delay that by over 100 K.", "rev-vdW-DF2": 0.0, "r²SCAN+rVV10": 0.0, "optB88-vdW": 0.0, "RPBE": 0.0}], "agreement": {"margin": 25.0, "all methods but RPBE": {"on_each_member's_sign": {"agree": 0, "disagree": 0, "too_close_to_tell": 3}, "on_each_pair's_order": {"agree": 0, "disagree": 0, "too_close_to_tell": 3}}, "all methods": {"on_each_member's_sign": {"agree": 0, "disagree": 0, "too_close_to_tell": 3}, "on_each_pair's_order": {"agree": 0, "disagree": 0, "too_close_to_tell": 3}}, "r²SCAN+rVV10 against rev-vdW-DF2": {"on_each_member's_sign": {"agree": 0, "disagree": 0, "too_close_to_tell": 3}, "on_each_pair's_order": {"agree": 0, "disagree": 0, "too_close_to_tell": 3}, "mean_difference": 0.0, "mean_absolute_difference_as_percent_of_the_mean_size": null, "mean_absolute_difference_in_changes_between_members_as_percent_of_their_mean_size": null}, "optB88-vdW against rev-vdW-DF2": {"on_each_member's_sign": {"agree": 0, "disagree": 0, "too_close_to_tell": 3}, "on_each_pair's_order": {"agree": 0, "disagree": 0, "too_close_to_tell": 3}, "mean_difference": 0.0, "mean_absolute_difference_as_percent_of_the_mean_size": null, "mean_absolute_difference_in_changes_between_members_as_percent_of_their_mean_size": null}, "RPBE against rev-vdW-DF2": {"on_each_member's_sign": {"agree": 0, "disagree": 0, "too_close_to_tell": 3}, "on_each_pair's_order": {"agree": 0, "disagree": 0, "too_close_to_tell": 3}, "mean_difference": 0.0, "mean_absolute_difference_as_percent_of_the_mean_size": null, "mean_absolute_difference_in_changes_between_members_as_percent_of_their_mean_size": null}}}]}